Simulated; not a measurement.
{"material": "amorphous Si₄₅Al₃₄Y₂₁ oxynitride with 12% N", "family": "silicate, aluminate and oxynitride glasses", "design": {"Al": 34, "Mg": 0, "Sr": 0, "La": 0, "Y": 21, "Sc": 0, "Ta": 0, "Ti": 0, "nitrogen": 12}, "nominal_atomic_percent": {"Si": 17.13, "Al": 12.94, "Y": 7.99, "O": 54.51, "N": 7.43}, "method": "One small cell of this glass, which a learned potential quenched from the melt. r²SCAN in the DFT code relaxed the atoms without spin, in a cell whose volume the potential had set, and HSE06 was run on the result. A gap lies between a cell's highest filled and lowest empty levels at Γ, so tail and defect states count. The formation energy is from the elements' crystals and O₂ and N₂ molecules, with no correction. The quench is many orders of magnitude faster than any real melt's, and the glass has no hydrogen or pores, so a deposited film may be denser or lighter. This composition may crystallise, unmix or lose nitrogen when it is really melted.", "check_against_measurements": "None of these values has been checked against measurements.", "atoms_in_the_cell": {"Al": 10, "N": 6, "O": 43, "Si": 14, "Y": 6}, "shows_crystalline_order": false, "formation_energy_ev_per_atom": -2.923, "r2scan_gap_ev": 4.112, "hse06_gap_ev": 5.112, "relaxation": {"converged": true, "steps": 7, "energy_change_ev": -0.082, "largest_force_left_ev_per_angstrom": 0.036}, "structure_from_the_learned_potential": {"cubic_cell_side_angstrom": 10.072, "positions_angstrom": {"Al": [[6.707, 6.52, 8.666], [7.961, 9.096, 7.691], [9.247, 9.806, 0.406], [1.215, 8.784, 3.953], [1.533, 8.165, 1.169], [6.947, 5.564, 4.008], [4.875, 1.465, 0.724], [0.869, 3.236, 6.989], [2.608, 0.425, 6.54], [9.944, 7.004, 8.764]], "N": [[6.119, 4.433, 2.69], [6.735, 2.557, 6.138], [1.679, 4.619, 5.933], [5.652, 8.571, 5.458], [4.181, 3.268, 4.779], [7.721, 7.267, 3.862]], "O": [[5.865, 0.015, 0.733], [0.114, 8.221, 10.029], [1.641, 3.096, 3.671], [0.809, 0.549, 0.505], [2.17, 9.229, 2.474], [5.458, 6.924, 7.518], [6.427, 10.024, 7.674], [7.918, 8.391, 1.337], [3.443, 4.678, 2.718], [8.489, 2.241, 3.928], [5.594, 5.858, 5.053], [4.481, 1.08, 6.23], [8.183, 4.548, 4.745], [5.913, 7.443, 9.98], [3.395, 6.774, 6.203], [9.259, 2.818, 6.563], [1.295, 6.99, 4.618], [4.572, 3.472, 7.452], [2.077, 9.567, 5.231], [0.07, 0.173, 3.651], [3.194, 1.244, 0.258], [6.664, 4.772, 8.666], [5.644, 2.65, 9.686], [0.986, 3.252, 8.7], [1.206, 6.905, 7.488], [0.517, 3.69, 1.314], [2.066, 2.17, 6.143], [8.603, 0.147, 8.886], [4.24, 5.145, 9.543], [3.85, 9.159, 7.398], [4.436, 2.218, 2.279], [2.617, 8.823, 9.855], [2.347, 6.596, 1.217], [8.747, 5.688, 2.067], [7.409, 9.948, 3.827], [0.14, 7.781, 2.524], [8.214, 7.4, 8.296], [8.633, 3.186, 9.861], [5.38, 7.913, 2.309], [8.592, 0.965, 1.684], [1.745, 0.544, 8.056], [9.914, 5.459, 9.463], [8.323, 8.918, 6.02]], "Si": [[6.217, 8.57, 1.123], [2.105, 0.292, 9.571], [5.081, 2.675, 6.099], [7.295, 8.623, 4.791], [8.13, 3.066, 5.366], [5.193, 9.706, 6.678], [5.202, 4.033, 8.853], [8.646, 7.27, 2.45], [8.681, 0.712, 3.297], [0.049, 3.913, 9.813], [2.469, 3.362, 5.045], [4.658, 3.624, 3.139], [1.796, 6.314, 6.012], [5.021, 7.02, 5.935]], "Y": [[3.393, 7.27, 8.521], [7.601, 2.08, 8.287], [1.27, 5.308, 2.67], [1.909, 1.353, 2.329], [4.53, 6.101, 1.526], [8.154, 3.541, 1.938]]}}, "structure_relaxed_by_dft": {"cubic_cell_side_angstrom": 10.072, "positions_angstrom": {"Al": [[6.717, 6.54, 8.674], [7.968, 9.115, 7.664], [9.265, 9.829, 0.389], [1.228, 8.776, 3.973], [1.523, 8.134, 1.177], [6.953, 5.556, 4.021], [4.868, 1.472, 0.738], [0.864, 3.264, 6.99], [2.6, 0.444, 6.544], [9.932, 7.016, 8.754]], "N": [[6.099, 4.429, 2.709], [6.753, 2.566, 6.103], [1.668, 4.638, 5.933], [5.661, 8.559, 5.485], [4.17, 3.271, 4.795], [7.72, 7.255, 3.864]], "O": [[5.866, 0.028, 0.734], [0.109, 8.234, 10.017], [1.649, 3.077, 3.678], [0.831, 0.54, 0.521], [2.182, 9.174, 2.484], [5.445, 6.917, 7.536], [6.433, 10.037, 7.666], [7.915, 8.395, 1.35], [3.44, 4.728, 2.776], [8.514, 2.211, 3.905], [5.628, 5.827, 5.11], [4.488, 1.086, 6.253], [8.224, 4.525, 4.682], [5.923, 7.446, 9.997], [3.403, 6.77, 6.208], [9.256, 2.827, 6.554], [1.295, 7.019, 4.639], [4.613, 3.465, 7.47], [2.116, 9.63, 5.189], [0.05, 0.106, 3.612], [3.199, 1.214, 0.266], [6.664, 4.788, 8.687], [5.644, 2.673, 9.716], [0.98, 3.267, 8.698], [1.218, 6.922, 7.495], [0.504, 3.731, 1.297], [2.049, 2.189, 6.155], [8.625, 0.165, 8.861], [4.219, 5.157, 9.529], [3.846, 9.169, 7.417], [4.398, 2.238, 2.284], [2.611, 8.795, 9.867], [2.325, 6.558, 1.196], [8.701, 5.678, 2.028], [7.387, 9.933, 3.793], [0.147, 7.696, 2.509], [8.215, 7.427, 8.274], [8.632, 3.181, 9.859], [5.355, 7.933, 2.305], [8.585, 0.964, 1.665], [1.741, 0.522, 8.066], [9.875, 5.466, 9.429], [8.324, 8.939, 5.991]], "Si": [[6.22, 8.579, 1.139], [2.112, 0.268, 9.574], [5.097, 2.678, 6.099], [7.281, 8.62, 4.774], [8.151, 3.056, 5.334], [5.186, 9.703, 6.689], [5.206, 4.056, 8.872], [8.635, 7.252, 2.446], [8.672, 0.684, 3.273], [0.034, 3.925, 9.807], [2.462, 3.371, 5.052], [4.637, 3.642, 3.155], [1.798, 6.329, 6.019], [5.032, 7.008, 5.95]], "Y": [[3.4, 7.254, 8.524], [7.603, 2.096, 8.27], [1.263, 5.293, 2.672], [1.969, 1.29, 2.363], [4.527, 6.119, 1.53], [8.136, 3.539, 1.945]]}}, "run_times": ["a learned potential's quench at 7 K/ps in LAMMPS, 4 melts to a run, 4 runs (402 atoms): 2,727 to 4,651 s each on 4 vCPUs (AMD EPYC, Intel Xeon).", "a learned potential's quench of 6 small cells in LAMMPS (79 atoms): 190 s on 4 vCPUs (AMD EPYC).", "r²SCAN relaxation, 6 runs (79 to 84 atoms): 26 to 62 s each on 16 vCPUs (Intel Xeon).", "r²SCAN single point, 6 runs (79 to 84 atoms): 8 to 13 s each on 16 vCPUs (Intel Xeon).", "HSE06 single point, 6 runs (79 to 84 atoms): 17 to 40 s each on 16 vCPUs (AMD EPYC, Intel Xeon)."]}